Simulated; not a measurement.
{"reaction": "WF6 + SiH2Cl2 → WClF5 + SiH2ClF", "what": "Exchange of ligands in the gas: F on W changes places with Cl on the Si of SiH2Cl2.", "about": "One reaction of two uncharged molecules in the gas. The first is a precursor for atomic layer or chemical vapour deposition, a fragment of one or the product of its earlier exchanges, and the other a co-reactant, etchant, by-product or radical that it may meet. Such reactions run where doses overlap, and are only analogues of those on a surface. The reaction was listed by rule, so the same pair may react faster in another way, and its molecules may never have been made. Each is taken as a monomer, though some, such as BH3 and many of Al's, dimerise. Formulas show which atoms are joined, and no multiple bonds.", "method": {"program": "PySCF 2.15.1, in Gaussian basis sets with density fitting. Elements beyond Kr have scalar-relativistic core potentials, and lighter ones no relativity.", "search": "The learned potential OrbMol-v2 searched each molecule's shapes, conformers and spins. It sought the path from random guesses with the bonds half made, and by drawing the free molecules together, and followed each saddle down on both sides. Isomers of one complex are taken to interconvert freely.", "structures": "The lowest few forms of each molecule and the lowest path's saddles were relaxed in ωB97X-D3(BJ), in def2-TZVP with def2-SVP on C and H. So were that path's intermediates, and the reactants' complex and the deepest one where the potential binds them by over 34 kJ/mol, in one whole spin. That functional also gave the harmonic vibrations (by finite differences), the dipoles, the Mayer bond orders and the Hirshfeld charges, whose free atoms are spherical, spin-restricted Hartree–Fock ones.", "energies": "Single points on those structures in def2-TZVPD, with no counterpoise correction. ωB97M-V is the main method, and each molecule has the spin that is lowest in it. Open shells are unrestricted, and so is a singlet saddle, pair's complex or molecule with a partly filled d shell, where ωB97X-D3(BJ) finds that lower. Those states were tested for stability only in that functional, from which the others start. The d⁰ molecules of Cr, Ru and Os were tested too, unless a doubt says otherwise, but are taken as open shells only where all four functionals prefer that by 8 kJ/mol or more, since exact exchange favours it. Other singlet molecules are restricted and untested. r²SCAN has no exact exchange, and usually puts barriers too low. Spin–orbit coupling is left out, but for the levels of free O, OH and halogen atoms, which are from separate first-order PBE0 runs in our DFT code.", "CCSD(T)": "On restricted Hartree–Fock orbitals with a frozen core, in def2-TZVPP, plus MP2's change on going to def2-QZVPP. It isn't extrapolated to a complete basis. Transition metals' outer s and p shells, and the d shells of Ga to Br and In to I, are correlated in these valence bases with no counterpoise correction, which overbinds their saddles and complexes (by up to 26 kJ/mol, or 39%, in a few tests in MP2).", "thermal_terms": "Ideal gases at 1 bar, of rigid rotors with unscaled harmonic vibrations, each in one conformer. The entropy of modes under about 100 cm⁻¹ is damped by Grimme's formula. All the methods share these terms.", "rates": "Transition-state theory from the free reactants over each saddle, with Eckart's tunnelling. That is in series with their meeting, as hard spheres 5 Å across, and with the products' parting, by detailed balance with such a meeting (or for a single product, with its falling apart at kT/h). They're forward rates, in the limit of high pressure, with any complex in a steady state. An error of 10 kJ/mol changes one eightfold at 300 °C. The shared entropies' error can be tenfold too, and isn't in the spread."}, "known_errors": ["Against measurements on small molecules, ωB97M-V missed three of our five marks. Its reaction enthalpies are off by 7 kJ/mol on average (8%) in 27 cases with no transition metal, which passed, and by 20 (24%) in 14 with one, which missed. Its 16 rates of abstraction are off threefold on average, which passed. Its 12 other rates are off twentyfold, and their changes between like cases by 106%, which missed. The worst are its only two of transition metals: Ti(NMe2)4 with NH3 is ten million times too slow, for no known reason, and Fe(CO)4 with H2, which changes spin, 20,000 times too fast. Its 20 activation energies are off by 7 kJ/mol (42%), which missed. In that order CCSD(T), which lacks that Ti case, is off by 6%, 16%, elevenfold, eightfold and 21%. Four more cases have no calculated rate. Nearly all the rates are of silanes and germanes, and none is of Mo, W, Ru, Rh or Ir, nor of an exchange between centres, a silylation, an addition to an oxo or a transfer of O.", "In 47 random cases with a rate, most of them small, a separate search from other random starts gave one over ten times higher in 1 (2%), by 300,000 times, and over ten times lower in 2.", "DFT refines only the potential's lowest saddle for a stage, unless that fails. "], "molecules": {"WF6": {"spin": "singlet", "reacting_bonds": ["W–F 1.84 Å, order 1.09"], "charges_e": ["W +0.99"], "dipole_D": 0.0, "symmetry_number": 24}, "SiH2Cl2": {"spin": "singlet", "reacting_bonds": ["Si–Cl 2.04 Å, order 1.18"], "charges_e": ["Si +0.35"], "dipole_D": 1.23, "symmetry_number": 2}, "WClF5": {"spin": "singlet", "reacting_bonds": ["W–Cl 2.26 Å, order 1.21"], "charges_e": ["W +0.91"], "dipole_D": 0.76, "symmetry_number": 4}, "SiH2ClF": {"spin": "singlet", "reacting_bonds": ["Si–F 1.59 Å, order 1.11"], "charges_e": ["Si +0.44"], "dipole_D": 1.38, "symmetry_number": 1}}, "reaction_enthalpy_at_298_K_kJ_mol": {"ωB97M-V": -1.9, "PW6B95-D3(BJ)": -9.5, "PBE0-D3(BJ)": -4.7, "r²SCAN-D4": -6.6, "CCSD(T)": -10.2, "range": "8.3 kJ/mol, of values near zero", "signs": "too near zero to tell"}, "of_which_zero_point_kJ_mol": 0.2, "reaction_entropy_at_298_K_J_mol_K": 19.2, "ωB97M-V_reaction_free_energy_at_1_bar_kJ_mol": {"100 °C": -9.0, "200 °C": -10.8, "300 °C": -12.6, "400 °C": -14.4}, "paths": [{"whole_spin": "singlet", "tries": 192, "path": "The lowest found. A lower one may exist.", "stages": [{"saddle_between": "the reactants' complex and the products' complex, by descents in DFT", "imaginary_mode_cm-1": "151i", "enthalpy_over_the_free_reactants_at_298_K_kJ_mol": {"ωB97M-V": 118.3, "PW6B95-D3(BJ)": 111.1, "PBE0-D3(BJ)": 121.0, "r²SCAN-D4": 114.4, "CCSD(T)": 120.4, "range": "9.9 kJ/mol, 8% of their mean size", "signs": "agree"}, "of_which_zero_point_kJ_mol": 5.6, "entropy_at_298_K_J_mol_K": -167.4, "parting": ["W–F 2.15 Å, order 0.41", "Si–Cl 2.37 Å, order 0.59"], "forming": ["W–Cl 2.49 Å, order 0.67", "Si–F 1.80 Å, order 0.60"], "charge_on_the_first_reactants_atoms_e": -0.02, "structure_Å": "W 0.00 0.00 0.00; F 1.49 -1.07 0.00; F 0.23 1.53 1.00; F -0.23 -0.61 1.72; F -1.74 0.51 -0.27; F 0.98 1.11 -1.11; F -0.98 -1.91 -0.08; Cl -1.45 -3.51 -3.39; Si -1.75 -2.62 -1.54; H -1.86 -3.85 -0.74; H -2.97 -1.80 -1.60; Cl -0.33 -0.88 -2.30"}]}], "rates": {"°C": [100, 200, 300, 400], "log10_rate_constant_cm3_per_molecule_and_s": {"ωB97M-V": [-31.8, -28.2, -25.8, -24.1], "PW6B95-D3(BJ)": [-30.8, -27.4, -25.1, -23.5], "PBE0-D3(BJ)": [-32.2, -28.5, -26.0, -24.3], "r²SCAN-D4": [-31.2, -27.7, -25.4, -23.8], "CCSD(T)": [-32.1, -28.4, -26.0, -24.3], "range": [1.4, 1.1, 0.9, 0.8]}, "ωB97M-V_log10_chance_per_collision": [-22.2, -18.6, -16.3, -14.6], "ωB97M-V_limited_at_300_°C_by": "a saddle", "ωB97M-V_tunnelling_factor_at_the_highest_saddle": [1.0, 1.0, 1.0, 1.0]}, "run_times": ["search over shapes, conformers and spins, with the learned potential OrbMol-v2, 4 runs (5 to 7 atoms): 13 to 24 s each on 4 vCPUs (AMD EPYC, Intel Xeon).", "ωB97X-D3(BJ) relaxations and vibrations, and single points in four functionals, in PySCF, 2 runs (7 atoms): 278 to 458 s each on 8 vCPUs (AMD EPYC).", "ωB97X-D3(BJ) relaxations and vibrations, and single points in four functionals, in PySCF, 2 runs (5 atoms): 51 to 66 s each on 4 vCPUs (AMD EPYC).", "search for a reaction's path, with the learned potential OrbMol-v2, 2 runs (12 atoms): 266 to 505 s each on 16 vCPUs (AMD EPYC).", "ωB97X-D3(BJ) saddle search and vibrations, and single points in four functionals, in PySCF (12 atoms): 2,504 s on 16 vCPUs (AMD EPYC).", "CCSD(T) in a triple-zeta basis, and MP2 in that and a quadruple-zeta one, in PySCF (12 atoms): 4,169 s on 32 vCPUs (AMD EPYC).", "CCSD(T) in a triple-zeta basis, and MP2 in that and a quadruple-zeta one, in PySCF, 2 runs (7 atoms): 630 to 880 s each on 16 vCPUs (AMD EPYC).", "CCSD(T) in a triple-zeta basis, and MP2 in that and a quadruple-zeta one, in PySCF, 2 runs (5 atoms): 50 to 63 s each on 4 vCPUs (AMD EPYC)."]}